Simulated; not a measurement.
{"formula": "LaBiO4", "space_group": "I4_1/a", "property": "elastic stiffness", "method": {"name": "r²SCAN, from the stresses under strains of about 1% with the atoms relaxed, at 0 K", "program": "dft", "known_error": "In our tests of r²SCAN on semiconductors and insulators without moments, the bulk modulus was typically 6% from the measured one (167 crystals), and the shear modulus 4%, mostly too high (57)."}, "notes": ["The constants are the independent ones, in Voigt's notation, with x along a and y in the plane of a and b.", "The values leave out spin–orbit coupling.", "The remaining notes are on the crystal's structure and ground state.", "The gap in r²SCAN is typically 20 to 30% too narrow, by our tests."], "structure": {"origin_choice": 2, "cell": {"a": 5.54, "c": 11.72}, "sites": [["La", "4a", 0, 0.25, 0.125], ["Bi", "4b", 0, 0.25, 0.625], ["O", "16f", 0.1842, 0.002, 0.7165]], "relaxed_in": "r²SCAN", "starting_structure": "a guess, made by putting other elements into another crystal's structure, and relaxing or resizing it with learned potentials"}, "values": {"bulk_modulus_GPa": null, "shear_modulus_GPa": null, "young_modulus_GPa": null, "poisson_ratio": null, "elastically_stable": false, "elastic_constants_GPa": {"C11": 185, "C12": 113, "C13": 66.7, "C33": 158, "C44": 26.9, "C66": 19.5, "C16": -40.1}, "density_g_per_cm3": 7.6}, "ground_state": {"method": "r²SCAN", "program": "dft", "energy_above_hull_meV_per_atom": 27, "magnetic_order": "none"}, "notes_on_the_results": {"notes": ["The crystal is mechanically unstable, and has no moduli: a strain in the proportions ε₁ = 0.4, ε₂ = −0.4, ε₆ = 1 lowers its energy.", "The remaining notes are on the crystal's structure and ground state.", "The crystal lies 27 meV per atom above another structure of this formula, one from our own calculations in space group P2_1/c."]}, "run_times": {"this_property": ["r²SCAN relaxation in a fixed cell for the elastic constants, 5 runs (12 atoms, 128 k-points): from 6 s (1 step) to 27 s (5 steps) on 16 vCPUs (AMD EPYC), summing to 84 s."]}}